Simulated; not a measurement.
{"formula": "Gd2NF3", "space_group": "C2/m", "property": "magnetic ground state among collinear orders", "method": {"name": "r²SCAN", "program": "dft", "known_error": "On compounds whose moments are Gd's in our tests, it told rightly whether a magnet has a net moment or is an antiferromagnet in 74 of 88, and gave a net moment to 14 of the 68 antiferromagnets. Its competing phases and elements may have used any of our builds. Put on one zero, their energies agreed within 0.13 meV per atom in nine of ten, but about one magnetic run in fifty ended in another state."}, "notes": ["The moments are spins alone, and a site's is that within a sphere whose radius is about 0.4 of its atom's shortest bond.", "A label such as Gd1 counts that element's sites, in the structure's order.", "The gap of a halide in r²SCAN is typically 25 to 35% too narrow, by our tests."], "caution": "Some of these results are doubtful; see the notes after them.", "values": {"magnetic_order": "antiferromagnetic", "kind_of_order_is_decided_in_this_method": false, "net_moment_μB_per_formula_unit": 0.0, "site_moments_μB": {"Gd1": [6.84, -6.84], "Gd2": [6.85, -6.85], "N": [0.03, -0.03]}, "list_of_orders": [{"order": "the ground state's order (spins opposed in all of the Gd1–Gd1 pairs at 3.44 Å, all of the Gd1–Gd2 pairs at 3.70 Å, none at 3.73 Å, none of the Gd2–Gd2 pairs at 4.12 Å and none of the Gd1–Gd2 pairs at 4.20 Å)", "energy_meV_per_magnetic_atom": -2.2}, {"order": "spins opposed in all of the Gd1–Gd1 pairs at 3.44 Å, all of the Gd1–Gd2 pairs at 3.70 Å, none at 3.73 Å, 2/3 of the Gd2–Gd2 pairs at 4.12 Å and all of the Gd1–Gd2 pairs at 4.20 Å", "energy_meV_per_magnetic_atom": -2.2}, {"order": "spins opposed in all of the Gd1–Gd1 pairs at 3.44 Å, half of the Gd1–Gd2 pairs at 3.70 Å, half at 3.73 Å, 1/3 of the Gd2–Gd2 pairs at 4.12 Å and none of the Gd1–Gd2 pairs at 4.20 Å", "energy_meV_per_magnetic_atom": -2.1}, {"order": "parallel spins", "energy_meV_per_magnetic_atom": 0}]}, "structure": {"cell": {"a": 13.289, "b": 3.89, "c": 6.801, "beta": 99.84}, "sites": [["Gd", "4i", 0.1059, 0, 0.3859], ["Gd", "4i", 0.3775, 0, 0.1476], ["N", "4i", 0.0659, 0, 0.6977], ["F", "4i", 0.2004, 0, 0.0954], ["F", "4i", 0.3137, 0, 0.4699], ["F", "4i", 0.4312, 0, 0.8307]], "relaxed_in": "r²SCAN", "starting_structure": "a guess, made by putting other elements into another crystal's structure, and relaxing or resizing it with learned potentials"}, "ground_state": {"method": "r²SCAN", "program": "dft", "energy_above_hull_meV_per_atom": 0}, "notes_on_the_results": {"notes": ["By their coarse meshes of k-points, the list's energies can be several meV off.", "The magnetic order is undecided, since the lowest states are too close to rank with confidence. One of them has a net moment of 7.0 μB per formula unit, and the values are for another. Spins are opposed in all of the Gd1–Gd1 pairs at 3.44 Å and in all of the Gd1–Gd2 pairs at 3.70 Å.", "This is the lowest state found from 26 collinear starts. The list's distances and energies, per Gd, are from rougher runs with fewer k-points, on the structure relaxed from parallel spins. With the full k-points, and relaxed only where that promised a gain, this state lies 2.2 meV per Gd below parallel spins. Relaxing this order promised next to no gain, so its structure is the one to which the parallel start relaxed. The gap depends on the order: in r²SCAN and on the same k-points, another state, with a net moment of 7.0 μB per formula unit, has a gap that is 0.09 eV narrower. In the rougher runs, an opposed order at −2.0 meV per Gd has a gap in r²SCAN that is 0.30 eV wider than parallel spins'. The list leaves out further states, from −2.1 up."]}}